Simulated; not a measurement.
{"material": "P4/mmm TiAl(001) on P-1 HfZrO₄(101) [baddeleyite (-101)]", "family": "metals on semiconductors and insulators", "design": {"substrate": "HfZrO4", "film": "TiAl", "fit": 1}, "method": "One abrupt interface between two stoichiometric slabs in vacuum, at 0 K, with the film strained to the substrate. Indices are on the axes of each space group's standard setting. Each crystal was relaxed beforehand in r²SCAN+rVV10 in VASP. The learned potential PET-MAD ranked its faces and endings, and with D3 chose the arrangement, and but for magnetic metals and some other magnets set the film's thinning and inner displacements and each slab's far face, which DFT holds as they are. r²SCAN+rVV10 in our DFT code (PAW, 480 eV, dipole correction) relaxed up to 6 Å on each side of the interface, and the same atoms of each slab alone, for up to three pairs of endings. The values are those of the pair with the highest work of separation less the cost of its two cuts, which is the potential's less what the bare slabs gain in DFT. Band edges are those of the unstrained bulk crystals in HSE06, plus any spin–orbit shift from r²SCAN in VASP, lined up by the atoms' potentials in each slab's middle, and followed to the interface along any field there.", "check_against_measurements": {"summary": "The barriers were compared with published measurements on 249 pairs, whatever face was measured and with a pair's two barriers related by its measured gap, and were 0.45 eV off for electrons and 0.53 for holes (root mean square), with the largest misses on wide gaps. Their differences between two substrates under one metal beat predicting none, though for electrons only narrowly without the gaps of over 5 eV, but those between two metals on one substrate didn't: they were 0.44 eV off against 0.38, though 70% of those measured at 0.2 eV or more had the right sign. The works were compared with those of 62 pairs, mostly from liquid drops on ceramics or glass and then raised by 28% (the median by which the solid metals' calculated surface energies exceed their liquids' measured surface tensions), and were 0.76 J/m² too high on average, most of all on nitrides, SiC and diamond, and their differences were worse than predicting none (1.04 against 0.54 J/m²). The dipole is unchecked. Where two metals' barriers were calculated to differ by 0.65 eV or more, the measured difference was typically a third of that, so a ranking of metals is the calculation's, and may not hold in real contacts. The 25 electron barriers that were calculated at 0.6 eV or less, with 1.5 eV or more for holes, were 0.5 eV too low on average. About a fifth of the library was added after this comparison: most of its magnets, ordered alloys and semimetals, every crystal of over 24 atoms, and those with Pr, Nd or a noble gas. Eleven electron barriers with those metals, seven of them Cr's, were then 0.77 eV off, or 0.43 without Cr on BN, which was 2.2 eV too low. Three more were stopped unfinished.", "properties": {"electron barrier": {"bar": "missed, with an error in a change of substrate of 0.63 eV, against a bar of 0.40 and 1.31 for predicting no change", "least_change_taken_as_resolved": "0.65 eV"}, "hole barrier": {"bar": "missed, with an error in a change of substrate of 0.80 eV, against a bar of 0.40 and 1.71 for predicting no change", "least_change_taken_as_resolved": "0.8 eV"}}, "failed": {"a barrier's change between two metals on one substrate": "an error of 0.44 eV, against a bar of 0.40 and 0.38 for predicting no change", "work of separation": "an error in a change of 1.04 J/m², against a bar of 0.45 and 0.54 for predicting no change"}}, "known_limit": "Against measurements of liquid metals on crystals with a gap, this method's works of separation did worse than predicting no change. They are those of ideal, clean faces, and can be many times the measured ones, above all on diamond, SiC and nitrides.", "warnings": ["Under this face, HfZrO₄'s ordered cell has planes with unlike shares of Hf and Zr, where a random alloy's are alike. So its bare levels and the values belong to this ordering and ending, and needn't be the alloy's.", "HfZrO₄ is a small ordered cell, which stands for a crystal whose mixed atoms are usually disordered. Its gap and band edges may differ from a random one's by a few tenths of an eV.", "Nothing tests how far the two crystals would react in time, or whether this interface could be grown. Other faces, endings or oxygen contents can give very different values."], "caution": "Some of these results are doubtful; see the notes after them.", "substrate": {"formula": "HfZrO4", "space_group": "P-1", "lattice_lengths_A": [5.118, 5.194, 5.295], "face": "(101)", "cells_in_the_ending": 1, "outer_planes_before_relaxing": "O, ZrO at 0.7 Å, ZrO at 1.1 Å, O₂ at 1.9 Å (the cut goes through a plane of O₂, and leaves it partly filled, with O)", "on_the_relaxed_bare_face": "each element's outermost atom lies at a depth of 0.0 Å for O, 1.0 Å for Zr and 2.6 Å for Hf", "hse06_gap_eV": 5.37, "r2scan_rvv10_gap_without_spin_orbit_coupling_eV": 4.29, "spin_orbit_coupling_included": true, "bare_ionisation_energy_eV": 7.47, "bare_electron_affinity_eV": 2.1}, "film": {"formula": "TiAl", "space_group": "P4/mmm", "lattice_lengths_A": [2.806, 2.806, 4.061], "face": "(001)", "cells_in_the_ending": 1, "outer_planes_before_relaxing": "Ti, Al at 2.0 Å", "on_the_relaxed_bare_face": "each element's outermost atom lies at a depth of 0.0 Å for Ti and 2.0 Å for Al", "note": "The lattice lengths are the unstrained crystal's, and the bare levels the strained film's.", "bare_work_function_eV": 4.66}, "fit": "9 cells of TiAl(001) on 2 of HfZrO₄(101), with [130] along [11-1], in 70.0 Å² and 174 atoms; the film is strained by +3.8% and −4.8% in the plane and +0.7% along its normal", "values": {"electron_barrier_eV": 0.65, "hole_barrier_eV": 4.72, "work_of_separation_J_per_m2": 2.38, "shortest_distance_across_A": 2.02, "interface_dipole_eV": 1.91}, "standard_errors": {"work_of_separation_J_per_m2": 0.01, "electron_barrier_eV": 0.19, "hole_barrier_eV": 0.19, "interface_dipole_eV": 0.26}, "definitions": {"electron_barrier_eV": "The substrate's conduction edge less the Fermi level.", "hole_barrier_eV": "The Fermi level less the substrate's valence edge.", "work_of_separation_J_per_m2": "The energy to part the interface into two relaxed slabs, with the film still strained.", "shortest_distance_across_A": "The shortest distance between an atom of the substrate and one of the film.", "interface_dipole_eV": "How far joining raises the film's levels against the substrate's, from where a common vacuum level puts them.", "standard_errors": "Rough allowances for tied endings, a field in a slab, charge in r²SCAN's bands or a semimetal's gap on the k-mesh. They aren't statistical, and leave out the method's own error."}, "search": ["the learned potential PET-MAD, with D3's dispersion, relaxed 64 placings of 4 pairs of endings, and has a work of separation of 2.62 J/m² for this one", "HfZrO₄ ends, before relaxing and in one cell of its face, in O, ZrO at 0.7 Å, ZrO at 1.1 Å, O₂ at 1.9 Å (the cut goes through a plane of O₂, and leaves it partly filled, with O)", "TiAl ends, before relaxing and in one cell of its face, in Ti, Al at 2.0 Å", "HfZrO₄'s indices are on its ordered cell's axes, and its (101) is the (-101) face of its parent baddeleyite"], "other_endings": ["in the same DFT with HfZrO₄ ending in O, HfO at 0.7 Å, HfO at 1.1 Å, O₂ at 1.9 Å (the cut goes through a plane of O₂, and leaves it partly filled, with O), which ranks 0.02 J/m² behind: electron barrier 1.03 eV, hole barrier 4.33 eV, dipole +1.40 eV and work of separation 2.36 J/m², with a bare ionisation energy of 7.60 eV for HfZrO₄ and Ti–O nearest across (its joined cell's furthest atom, of Ti, moved 0.71 Å)", "in the same DFT with TiAl ending in Al, Ti at 2.0 Å, which ranks 1.03 J/m² behind: electron barrier 1.32 eV, hole barrier 4.04 eV, dipole +0.78 eV and work of separation 1.39 J/m², with a bare work function of 4.20 eV for TiAl and Al–O nearest across (its joined cell's furthest atom, of O, moved 0.34 Å)", "another pair of endings ties with the first, in this ranking or in the potential's alone, so its values could have come first"], "bonding": "shortest distance across 2.02 Å (Ti–O, the film's atom first); contacts within 1.17 times their covalent radii and 0.7 Å of both atoms' shortest: Ti–O 18.6 per nm² at 2.02–2.52 Å, Ti–Zr 5.7 per nm² at 2.69–2.90 Å", "structure": {"cell_A": [[-5.193, 6.738, 0.0], [-5.195, -6.738, 0.0], [0.0, 0.0, 44.8]], "symbols": "O Hf O O Hf O O Zr O O Zr O O Hf O O Hf O O Zr O O Zr O O Hf O O Hf O O Zr O O Zr O O Hf O O Hf O O Zr O O Zr O O Hf O O Hf O O Zr O O Zr O O Hf O O Hf O O Zr O O Zr O O Hf O O Hf O O Zr O O Zr O O Hf O O Hf O O Zr O O Zr O O Hf O O Hf O O Zr O O Zr O O Hf O O Hf O O Zr O O Zr O Al Ti Al Ti Al Ti Al Ti Al Ti Al Ti Al Ti Al Ti Al Ti Al Ti Al Ti Al Ti Al Ti Al Ti Al Ti Al Ti Al Ti Al Ti Al Ti Al Ti Al Ti Al Ti Al Ti Al Ti Al Ti Al Ti Al Ti", "substrate_atoms": 120, "positions_from_the_learned_potential_A": [[-7.33, -0.89, 6.84], [-7.57, -2.68, 7.77], [-6.52, -4.64, 7.74], [-3.77, 2.44, 7.95], [-2.64, 0.58, 8.15], [-8.73, -1.42, 8.78], [-6.08, -2.47, 9.01], [-5.31, -4.44, 9.45], [-1.24, 0.3, 9.66], [-3.88, 0.76, 9.97], [-4.94, 5.56, 10.2], [-4.27, 3.6, 10.73], [-6.86, -4.27, 10.94], [-2.34, 0.57, 11.56], [-6.51, -1.43, 11.72], [-9.0, -0.96, 11.99], [-7.95, -2.97, 12.09], [-3.41, 1.84, 12.74], [-0.83, 0.73, 12.93], [-5.37, -1.22, 13.57], [-6.43, -3.2, 13.71], [-3.88, 4.02, 13.95], [-4.94, 2.03, 14.09], [-4.29, 0.09, 14.74], [-6.9, -1.02, 14.93], [-7.55, -2.97, 15.54], [-6.51, -4.96, 15.69], [-3.81, 2.27, 15.94], [-2.78, 0.28, 16.09], [-8.62, -1.67, 16.7], [-6.03, -2.78, 16.89], [-5.39, -4.72, 17.54], [-1.25, 0.03, 17.68], [-3.9, 0.51, 17.92], [-4.95, 5.27, 18.06], [-4.3, 3.32, 18.71], [-1.72, 2.21, 18.9], [-2.37, 0.26, 19.51], [-6.52, -1.72, 19.66], [-9.02, -1.24, 19.91], [-2.79, 3.52, 20.06], [-3.44, 1.56, 20.67], [-0.85, 0.46, 20.86], [-5.34, -1.48, 21.48], [-6.45, -3.4, 21.68], [-3.89, 3.73, 21.9], [-4.94, 1.75, 22.0], [-9.35, -0.15, 22.51], [-6.49, -1.45, 23.36], [-7.64, -3.32, 23.46], [-1.39, 1.52, 23.58], [-3.92, 1.99, 23.96], [-2.85, 0.04, 24.16], [-8.82, -1.95, 24.35], [-6.83, -3.32, 25.45], [-5.43, -5.02, 25.43], [-6.65, -0.14, 25.84], [-4.05, 0.26, 26.05], [-5.19, 5.05, 25.6], [-4.37, 3.24, 26.75], [-2.14, -0.89, 6.84], [-2.38, -2.68, 7.77], [-6.52, 2.09, 7.74], [-3.78, -4.3, 7.95], [-7.83, 0.58, 8.15], [-3.53, -1.42, 8.78], [-6.08, 4.27, 9.01], [-5.31, 2.29, 9.45], [-6.43, 0.3, 9.66], [-9.07, 0.76, 9.97], [-4.94, -1.18, 10.2], [-4.27, -3.14, 10.73], [-6.86, 2.46, 10.94], [-7.53, 0.57, 11.56], [-1.32, -1.43, 11.72], [-3.81, -0.96, 11.99], [-2.76, -2.97, 12.09], [-8.61, 1.84, 12.74], [-6.02, 0.73, 12.93], [-5.37, 5.52, 13.57], [-6.43, 3.54, 13.71], [-3.88, -2.72, 13.95], [-4.94, -4.7, 14.09], [-9.48, 0.09, 14.74], [-1.7, -1.02, 14.93], [-2.35, -2.97, 15.54], [-6.51, 1.78, 15.69], [-3.81, -4.47, 15.94], [-7.97, 0.28, 16.09], [-3.43, -1.67, 16.7], [-6.03, 3.96, 16.89], [-5.39, 2.02, 17.54], [-6.44, 0.03, 17.68], [-9.09, 0.51, 17.92], [-4.95, -1.47, 18.06], [-4.3, -3.42, 18.71], [-6.91, 2.21, 18.9], [-7.56, 0.26, 19.51], [-1.33, -1.72, 19.66], [-3.82, -1.24, 19.91], [-2.79, -3.22, 20.06], [-8.63, 1.56, 20.67], [-6.05, 0.46, 20.86], [-5.39, 5.26, 21.49], [-6.45, 3.32, 21.71], [-3.87, -2.96, 21.9], [-4.95, -4.95, 21.98], [-4.19, -0.14, 22.59], [-1.43, -1.33, 23.24], [-7.58, 3.49, 23.51], [-6.57, 1.49, 23.57], [-3.9, -4.67, 23.84], [-7.99, -0.02, 23.95], [-3.57, -1.87, 24.49], [-6.57, 3.47, 25.36], [-5.51, 1.62, 25.46], [-1.39, -0.09, 25.77], [-9.17, 0.21, 25.56], [-5.37, -1.82, 25.41], [-4.33, -3.48, 26.44], [-5.91, 1.08, 37.96], [-5.62, -0.79, 36.0], [-5.91, 1.08, 33.95], [-5.65, -0.77, 31.91], [-5.94, 1.09, 29.9], [-5.68, -0.54, 27.8], [-8.22, 2.58, 37.96], [-7.93, 0.71, 36.0], [-8.22, 2.58, 33.95], [-7.95, 0.71, 31.96], [-8.2, 2.57, 29.86], [-8.35, 0.31, 27.36], [-5.33, -2.66, 37.96], [-5.05, -4.53, 36.0], [-5.34, -2.66, 33.95], [-5.04, -4.52, 31.84], [-5.36, -2.53, 29.86], [-5.0, -4.42, 28.12], [-4.18, 3.33, 37.96], [-3.89, 1.46, 36.0], [-4.18, 3.33, 33.95], [-3.86, 1.43, 31.95], [-4.18, 3.19, 30.06], [-3.88, 1.54, 27.91], [-6.49, 4.83, 37.96], [-6.2, 2.96, 36.0], [-6.49, 4.83, 33.95], [-6.24, 2.93, 31.91], [-6.58, 4.81, 29.88], [-6.26, 2.97, 27.88], [-3.6, -0.41, 37.96], [-3.31, -2.28, 36.0], [-3.61, -0.41, 33.95], [-3.33, -2.25, 31.92], [-3.59, -0.37, 29.85], [-3.47, -2.24, 27.78], [-7.64, -1.16, 37.96], [-7.35, -3.03, 36.0], [-7.64, -1.16, 33.95], [-7.33, -3.03, 31.94], [-7.62, -1.14, 29.83], [-7.36, -3.14, 27.51], [-9.95, 0.34, 37.96], [-4.47, 5.2, 36.0], [-9.95, 0.33, 33.95], [-4.46, 5.19, 31.87], [-9.91, 0.3, 29.88], [-4.47, 4.87, 28.22], [-1.87, 1.83, 37.96], [-1.58, -0.04, 36.0], [-1.87, 1.83, 33.95], [-1.56, -0.05, 31.92], [-1.87, 1.85, 29.86], [-1.36, 0.01, 27.78]], "relaxed_positions_A": [[-7.33, -0.89, 6.84], [-7.57, -2.68, 7.77], [-6.52, -4.64, 7.74], [-3.77, 2.44, 7.95], [-2.64, 0.58, 8.15], [-8.73, -1.42, 8.78], [-6.08, -2.47, 9.01], [-5.31, -4.44, 9.45], [-1.24, 0.3, 9.66], [-3.88, 0.76, 9.97], [-4.94, 5.56, 10.2], [-4.27, 3.6, 10.73], [-6.86, -4.27, 10.94], [-2.34, 0.57, 11.56], [-6.51, -1.43, 11.72], [-9.0, -0.96, 11.99], [-7.95, -2.97, 12.09], [-3.41, 1.84, 12.74], [-0.83, 0.73, 12.93], [-5.37, -1.22, 13.57], [-6.43, -3.2, 13.71], [-3.88, 4.02, 13.95], [-4.94, 2.03, 14.09], [-4.29, 0.09, 14.74], [-6.9, -1.02, 14.93], [-7.55, -2.97, 15.54], [-6.51, -4.96, 15.69], [-3.81, 2.27, 15.94], [-2.78, 0.28, 16.09], [-8.62, -1.67, 16.7], [-6.03, -2.78, 16.89], [-5.39, -4.72, 17.54], [-1.25, 0.03, 17.68], [-3.9, 0.51, 17.92], [-4.95, 5.27, 18.06], [-4.3, 3.32, 18.71], [-1.72, 2.21, 18.9], [-2.37, 0.26, 19.51], [-6.52, -1.72, 19.66], [-9.02, -1.24, 19.91], [-2.79, 3.52, 20.06], [-3.44, 1.56, 20.67], [-0.85, 0.46, 20.86], [-5.36, -1.47, 21.52], [-6.47, -3.42, 21.66], [-3.9, 3.73, 21.88], [-4.95, 1.76, 22.03], [-9.37, -0.14, 22.53], [-6.55, -1.41, 23.29], [-7.62, -3.31, 23.5], [-1.38, 1.5, 23.6], [-3.92, 2.0, 23.93], [-2.85, 0.02, 24.18], [-8.82, -1.94, 24.35], [-6.84, -3.3, 25.46], [-5.45, -5.04, 25.49], [-6.68, -0.11, 25.81], [-4.1, 0.22, 25.95], [-5.16, 5.04, 25.65], [-4.42, 3.19, 26.76], [-2.14, -0.89, 6.84], [-2.38, -2.68, 7.77], [-6.52, 2.09, 7.74], [-3.78, -4.3, 7.95], [-7.83, 0.58, 8.15], [-3.53, -1.42, 8.78], [-6.08, 4.27, 9.01], [-5.31, 2.29, 9.45], [-6.43, 0.3, 9.66], [-9.07, 0.76, 9.97], [-4.94, -1.18, 10.2], [-4.27, -3.14, 10.73], [-6.86, 2.46, 10.94], [-7.53, 0.57, 11.56], [-1.32, -1.43, 11.72], [-3.81, -0.96, 11.99], [-2.76, -2.97, 12.09], [-8.61, 1.84, 12.74], [-6.02, 0.73, 12.93], [-5.37, 5.52, 13.57], [-6.43, 3.54, 13.71], [-3.88, -2.72, 13.95], [-4.94, -4.7, 14.09], [-9.48, 0.09, 14.74], [-1.7, -1.02, 14.93], [-2.35, -2.97, 15.54], [-6.51, 1.78, 15.69], [-3.81, -4.47, 15.94], [-7.97, 0.28, 16.09], [-3.43, -1.67, 16.7], [-6.03, 3.96, 16.89], [-5.39, 2.02, 17.54], [-6.44, 0.03, 17.68], [-9.09, 0.51, 17.92], [-4.95, -1.47, 18.06], [-4.3, -3.42, 18.71], [-6.91, 2.21, 18.9], [-7.56, 0.26, 19.51], [-1.33, -1.72, 19.66], [-3.82, -1.24, 19.91], [-2.79, -3.22, 20.06], [-8.63, 1.56, 20.67], [-6.05, 0.46, 20.86], [-5.39, 5.27, 21.53], [-6.46, 3.32, 21.68], [-3.9, -2.97, 21.87], [-4.96, -4.95, 22.02], [-4.2, -0.15, 22.61], [-1.47, -1.31, 23.17], [-7.59, 3.49, 23.51], [-6.56, 1.49, 23.56], [-3.89, -4.67, 23.84], [-7.99, -0.01, 23.99], [-3.55, -1.89, 24.49], [-6.54, 3.47, 25.28], [-5.51, 1.64, 25.45], [-1.41, -0.12, 25.79], [-9.21, 0.2, 25.58], [-5.36, -1.82, 25.45], [-4.38, -3.49, 26.47], [-5.92, 1.06, 38.02], [-5.64, -0.81, 36.06], [-5.93, 1.06, 34.01], [-5.66, -0.79, 31.97], [-5.93, 1.05, 29.95], [-5.68, -0.49, 27.77], [-8.23, 2.55, 38.02], [-7.94, 0.68, 36.06], [-8.23, 2.55, 34.01], [-7.96, 0.68, 32.03], [-8.23, 2.52, 29.89], [-8.36, 0.32, 27.41], [-5.35, -2.69, 38.02], [-5.06, -4.56, 36.06], [-5.35, -2.69, 34.01], [-5.05, -4.54, 31.9], [-5.36, -2.54, 29.9], [-5.06, -4.46, 28.17], [-4.19, 3.3, 38.02], [-3.9, 1.43, 36.06], [-4.19, 3.3, 34.01], [-3.88, 1.41, 32.0], [-4.2, 3.18, 30.11], [-3.89, 1.56, 27.96], [-6.5, 4.8, 38.02], [-6.21, 2.93, 36.06], [-6.5, 4.8, 34.01], [-6.27, 2.9, 31.96], [-6.57, 4.78, 29.94], [-6.26, 2.9, 27.96], [-3.62, -0.44, 38.02], [-3.33, -2.31, 36.06], [-3.62, -0.44, 34.01], [-3.34, -2.27, 31.96], [-3.6, -0.39, 29.89], [-3.45, -2.3, 27.84], [-7.65, -1.19, 38.02], [-7.37, -3.06, 36.06], [-7.66, -1.19, 34.01], [-7.34, -3.05, 32.02], [-7.62, -1.15, 29.88], [-7.34, -3.13, 27.56], [-9.96, 0.31, 38.02], [-4.48, 5.17, 36.06], [-9.97, 0.31, 34.01], [-4.47, 5.16, 31.93], [-9.94, 0.26, 29.92], [-4.46, 4.84, 28.25], [-1.88, 1.81, 38.02], [-1.6, -0.07, 36.06], [-1.89, 1.8, 34.01], [-1.59, -0.08, 31.99], [-1.89, 1.84, 29.92], [-1.39, -0.02, 27.83]], "largest_force_eV_per_A": 0.019}, "notes_on_the_results": {"warnings": ["HfZrO₄'s bare levels, and so the dipole, are those of its partly filled plane, and may be far from a real surface's. So may the line-up, where the crystals hardly bond."]}, "run_times": ["structure search with the learned potential PET-MAD and D3 (174 atoms): 561 s on 16 vCPUs (AMD EPYC).", "r²SCAN+rVV10 potentials and edges of a bulk crystal in our DFT code (12 atoms): 6 s on 16 vCPUs (AMD EPYC).", "HSE06 band edges of a bulk crystal in our DFT code (12 atoms): 9 s on 16 vCPUs (AMD EPYC).", "r²SCAN+rVV10 relaxation of a slab in our DFT code, 7 runs (54 to 174 atoms): 26 to 829 s each on 16 vCPUs (AMD EPYC).", "r²SCAN+rVV10 single point of a slab in our DFT code, 7 runs (54 to 174 atoms): 18 to 470 s each on 16 vCPUs (AMD EPYC, Intel Xeon)."]}